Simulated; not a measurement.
{"material": "amorphous La₄₅Si₃₅Sc₂₀ oxide", "family": "silicate, aluminate and oxynitride glasses", "design": {"Al": 0, "Mg": 0, "Sr": 0, "La": 45, "Y": 0, "Sc": 20, "Ta": 0, "Ti": 0, "nitrogen": 0}, "nominal_atomic_percent": {"La": 16.82, "Si": 13.08, "Sc": 7.48, "O": 62.62}, "method": "One small cell of this glass, which a learned potential quenched from the melt. r²SCAN in the DFT code relaxed the atoms without spin, in a cell whose volume the potential had set, and HSE06 was run on the result. A gap lies between a cell's highest filled and lowest empty levels at Γ, so tail and defect states count. The formation energy is from the elements' crystals and O₂ and N₂ molecules, with no correction. The quench is many orders of magnitude faster than any real melt's, and the glass has no hydrogen or pores, so a deposited film may be denser or lighter. This composition may crystallise or unmix when it is really melted.", "check_against_measurements": "None of these values has been checked against measurements.", "atoms_in_the_cell": {"La": 13, "O": 50, "Sc": 7, "Si": 10}, "shows_crystalline_order": false, "formation_energy_ev_per_atom": -3.486, "r2scan_gap_ev": 4.782, "hse06_gap_ev": 5.939, "relaxation": {"converged": true, "steps": 6, "energy_change_ev": -0.113, "largest_force_left_ev_per_angstrom": 0.041}, "structure_from_the_learned_potential": {"cubic_cell_side_angstrom": 10.448, "positions_angstrom": {"La": [[1.568, 8.347, 8.928], [7.128, 8.677, 4.729], [6.631, 1.415, 6.818], [9.896, 4.189, 9.078], [8.006, 7.753, 8.1], [8.462, 3.472, 2.134], [9.363, 7.189, 1.096], [1.263, 1.558, 0.299], [4.376, 3.646, 1.969], [4.934, 5.608, 6.06], [3.002, 9.039, 1.878], [2.351, 1.095, 6.959], [0.687, 8.688, 4.823]], "O": [[5.303, 7.321, 8.145], [9.036, 1.538, 6.569], [9.419, 5.031, 0.748], [4.734, 7.904, 5.683], [6.399, 7.655, 2.687], [6.113, 0.175, 10.082], [6.305, 2.276, 2.414], [7.275, 2.715, 8.905], [1.818, 2.309, 4.87], [2.764, 5.186, 7.569], [2.34, 7.478, 3.493], [5.295, 5.358, 3.731], [5.242, 10.217, 2.475], [8.459, 10.409, 8.37], [9.964, 7.407, 9.285], [6.275, 9.474, 6.974], [2.436, 10.322, 3.941], [4.307, 1.793, 3.992], [7.618, 6.677, 5.861], [0.423, 9.818, 1.472], [9.451, 2.253, 0.132], [0.433, 0.269, 5.808], [9.178, 3.595, 4.366], [2.339, 5.36, 5.08], [3.816, 2.421, 0.043], [1.484, 4.396, 10.327], [4.4, 1.911, 7.854], [1.465, 7.33, 6.669], [9.144, 9.098, 6.342], [7.966, 5.676, 3.213], [8.23, 10.17, 1.219], [6.498, 3.881, 6.671], [7.823, 5.281, 8.56], [0.137, 6.247, 3.953], [2.689, 10.206, 10.221], [5.292, 4.644, 8.866], [6.648, 0.644, 4.553], [6.205, 5.252, 1.321], [3.685, 9.508, 7.716], [9.211, 8.98, 3.322], [7.253, 7.606, 10.395], [2.395, 2.041, 2.299], [1.676, 2.546, 8.538], [9.646, 1.209, 3.018], [0.531, 10.296, 8.176], [2.104, 5.08, 2.392], [4.612, 8.083, 0.529], [1.577, 7.075, 0.672], [3.676, 5.391, 0.302], [0.11, 5.04, 6.679]], "Sc": [[9.017, 5.424, 5.056], [6.311, 9.086, 1.02], [7.972, 0.998, 9.948], [4.341, 0.722, 9.507], [3.301, 3.781, 9.041], [10.16, 1.975, 4.861], [5.444, 6.456, 10.125]], "Si": [[1.729, 6.008, 3.696], [9.5, 10.216, 2.265], [2.126, 5.567, 0.781], [4.913, 8.585, 7.159], [9.658, 0.051, 7.141], [6.72, 4.126, 8.286], [6.434, 6.025, 2.758], [2.668, 1.463, 3.764], [1.594, 5.7, 6.558], [5.681, 1.074, 3.328]]}}, "structure_relaxed_by_dft": {"cubic_cell_side_angstrom": 10.448, "positions_angstrom": {"La": [[1.577, 8.344, 8.931], [7.104, 8.698, 4.728], [6.683, 1.431, 6.821], [9.856, 4.168, 9.066], [8.012, 7.781, 8.097], [8.455, 3.415, 2.14], [9.33, 7.145, 1.123], [1.271, 1.532, 0.268], [4.358, 3.656, 1.981], [4.927, 5.627, 6.102], [3.004, 9.05, 1.897], [2.396, 1.101, 6.956], [0.682, 8.71, 4.838]], "O": [[5.28, 7.322, 8.13], [9.102, 1.601, 6.613], [9.384, 4.988, 0.74], [4.755, 7.904, 5.673], [6.46, 7.629, 2.685], [6.117, 0.145, 10.087], [6.272, 2.252, 2.37], [7.268, 2.736, 8.938], [1.822, 2.307, 4.865], [2.741, 5.16, 7.521], [2.324, 7.479, 3.482], [5.319, 5.348, 3.753], [5.22, 10.204, 2.502], [8.471, 0.009, 8.392], [9.955, 7.388, 9.308], [6.244, 9.501, 6.991], [2.448, 10.321, 3.971], [4.31, 1.8, 4.02], [7.649, 6.697, 5.837], [0.444, 9.833, 1.475], [9.455, 2.235, 0.137], [0.45, 0.287, 5.833], [9.152, 3.56, 4.375], [2.307, 5.344, 5.042], [3.817, 2.459, 0.033], [1.478, 4.425, 10.285], [4.444, 1.877, 7.843], [1.426, 7.302, 6.674], [9.121, 9.156, 6.361], [7.972, 5.616, 3.192], [8.243, 10.173, 1.236], [6.516, 3.869, 6.684], [7.794, 5.299, 8.565], [0.115, 6.261, 3.916], [2.727, 10.218, 10.223], [5.26, 4.651, 8.827], [6.671, 0.679, 4.534], [6.191, 5.253, 1.324], [3.638, 9.477, 7.684], [9.225, 8.987, 3.332], [7.228, 7.609, 10.391], [2.419, 1.996, 2.287], [1.69, 2.546, 8.542], [9.676, 1.204, 3.03], [0.544, 10.317, 8.217], [2.085, 5.08, 2.368], [4.631, 8.07, 0.537], [1.589, 7.086, 0.68], [3.673, 5.391, 0.291], [0.085, 5.018, 6.637]], "Sc": [[9.014, 5.408, 5.033], [6.311, 9.076, 1.025], [7.963, 0.995, 9.98], [4.367, 0.755, 9.53], [3.278, 3.801, 9.05], [10.186, 1.975, 4.865], [5.462, 6.463, 10.114]], "Si": [[1.704, 6.014, 3.67], [9.519, 10.21, 2.271], [2.126, 5.578, 0.762], [4.895, 8.596, 7.149], [9.688, 0.09, 7.157], [6.706, 4.134, 8.295], [6.443, 6.002, 2.766], [2.674, 1.458, 3.771], [1.566, 5.679, 6.524], [5.674, 1.075, 3.33]]}}, "run_times": ["a learned potential's quench at 7 K/ps in LAMMPS, 4 melts to a run, 4 runs (396 to 404 atoms): 3,531 to 3,586 s each on 4 vCPUs (AMD EPYC).", "a learned potential's quench of 6 small cells in LAMMPS (83 atoms): 245 s on 4 vCPUs (AMD EPYC).", "r²SCAN relaxation, 6 runs (80 to 83 atoms): 42 to 220 s each on 16 vCPUs (AMD EPYC, Intel Xeon).", "r²SCAN single point, 6 runs (80 to 83 atoms): 8 to 19 s each on 16 vCPUs (AMD EPYC, Intel Xeon).", "HSE06 single point, 6 runs (80 to 83 atoms): 63 to 253 s each on 16 vCPUs (AMD EPYC, Intel Xeon)."]}